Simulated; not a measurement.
{"property": "how strain changes a point defect's energies", "host": "bcc Nb", "formula": "Nb", "defect": "vanadium on a site of Nb", "symbol": "V_Nb", "charges": [0], "method": "Plane-wave PAW DFT, as the runs below name it.", "no_result": "It ran out of memory.", "run_times": ["PBEsol relaxation, in the DFT code (128 atoms): 346 s on 32 vCPUs (AMD EPYC).", "PBEsol relaxation and search for lower states of the perfect supercell, in the DFT code (128 atoms): 96 s on 32 vCPUs (AMD EPYC).", "PBEsol relaxation and search for lower states, in the DFT code, in which at least one calculation stopped for want of memory, 2 runs: 130 to 722 s each on 32 vCPUs (AMD EPYC)."]}